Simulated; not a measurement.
{"formula": "LuSeAt", "space_group": "Pmmn", "property": "band gap", "method": {"name": "HSE06, without phonons or spin–orbit coupling, but for the values that name the coupling", "program": "dft", "known_error": "We have no test against measurement on compounds of Po or At, and in our tests on 56 of Tl, Pb or Bi, HSE06 without spin–orbit coupling missed the measured gap by 0.5 eV on average, and was usually too wide."}, "notes": ["The change that spin–orbit coupling makes to the gap is from HSE06 made self-consistent with it.", "In our tests on 16 gaps under 4 eV, HSE06 with the coupling was 0.2 eV narrower than measured on average, and it can be 1 eV narrower in an ionic crystal.", "The remaining notes are on the crystal's structure and ground state.", "Nearly all the compounds of At from which the hull is built are copies of like elements' compounds, so a missing competing phase is likelier than usual.", "Spin–orbit coupling, left out unless a result names it, is strong in At. In our r²SCAN tests it raised four astatides' formation energies by 0.2 eV per At atom, lowered KAtF₄'s by as much, and narrowed the astatides' gaps by up to 0.9 eV."], "structure": {"origin_choice": 2, "cell": {"a": 4.156, "b": 5.517, "c": 9.134}, "sites": [["Lu", "2a", 0.25, 0.25, 0.1174], ["Se", "2b", 0.25, 0.75, 0.088], ["At", "2b", 0.25, 0.75, 0.6362]], "relaxed_in": "r²SCAN+rVV10", "starting_structure": "a guess, made by putting other elements into another crystal's structure, with its cell estimated from like compounds, by learned potentials and a fit to DFT's volumes"}, "values": {"band_gap_eV": 2.7, "gap_type": "direct", "valence_top_at": "Γ", "conduction_bottom_at": "Γ", "least_direct_gap_eV": 2.7, "band_gap_with_spin_orbit_eV": 2.06, "least_direct_gap_with_spin_orbit_eV": 2.06}, "ground_state": {"method": "r²SCAN+rVV10", "program": "dft", "energy_above_hull_meV_per_atom": 0, "band_gap_eV": 2.24, "band_gap_with_spin_orbit_eV": 1.66, "magnetic_order": "none"}, "run_times": {"this_property": ["HSE06 single point with band energies (6 atoms, 64 k-points, bands at 2 k-points): 19 s on 16 vCPUs (Intel Xeon).", "HSE06 single point (6 atoms, 16 k-points): 8 s on 16 vCPUs (Intel Xeon).", "HSE06+SOC single point (6 atoms, 16 k-points): 3.3 min on 16 vCPUs (Intel Xeon).", "Together these used 60 vCPU-minutes."]}}